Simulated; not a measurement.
{"solid": "PtI3", "about": "A crystal that was tested as a rival to conductors in their atomic layer deposition. It may be unstable, or no solid at these temperatures. It was relaxed from a database's structure, with no shaking. No other forms were searched, so this needn't be the lowest or the usual one.", "method": "Plane-wave PAW DFT, with no Hubbard U or spin–orbit coupling. rev-vdW-DF2 made the structures, and the other functionals are single points on those. Each energy had a search for lower electronic states, and is extrapolated to no smearing. optB88-vdW is close kin to rev-vdW-DF2, so their agreement shows little, and RPBE has no dispersion, which leaves layered and molecular crystals strained or unbound. Every functional's thermal terms come from rev-vdW-DF2's harmonic phonons (by phonopy), at a fixed volume, with no electronic, magnetic or configurational entropy. Melting, sublimation and other changes of phase are ignored.", "lab_check": "This sort of solid hasn't been checked against measurements here.", "formation_in_eV_an_atom": {"from": "solid Pt and I₂ as an ideal gas at 1 bar", "static_energy": {"rev-vdW-DF2": -0.432, "r²SCAN+rVV10": -0.486, "optB88-vdW": -0.492, "RPBE": -0.118}, "agreement_on_that": "The methods agree on the sign, and range over 0.37 eV an atom, or 98% of their mean.", "enthalpy_at_298_K": {"rev-vdW-DF2": -0.417, "r²SCAN+rVV10": -0.471, "optB88-vdW": -0.477, "RPBE": -0.104}, "free_energy_at_200_°C": {"rev-vdW-DF2": -0.126, "r²SCAN+rVV10": -0.179, "optB88-vdW": -0.186, "RPBE": 0.188}, "free_energy_at_300_°C": {"rev-vdW-DF2": -0.066, "r²SCAN+rVV10": -0.12, "optB88-vdW": -0.126, "RPBE": 0.247}, "free_energy_at_400_°C": {"rev-vdW-DF2": -0.008, "r²SCAN+rVV10": -0.062, "optB88-vdW": -0.068, "RPBE": 0.306}}, "in_rev-vdW-DF2": {"space_group": "C2/c (15)", "volume_in_Å³_an_atom": 33.56, "shortest_distances_in_Å": {"I–Pt": 2.65}, "structure": {"cell": {"a_Å": 6.917, "b_Å": 6.917, "c_Å": 13.439, "alpha": 95.204, "beta": 95.204, "gamma": 121.785}, "fractional_positions": "Pt 0.9048 0.0952 0.7500; Pt 0.0952 0.9048 0.2500; Pt 0.0000 0.5000 0.0000; Pt 0.5000 0.0000 0.5000; I 0.9332 0.8020 0.8620; I 0.1980 0.0668 0.6380; I 0.0668 0.1980 0.1380; I 0.8020 0.9332 0.3620; I 0.3636 0.8544 0.1212; I 0.1456 0.6364 0.3788; I 0.6364 0.1456 0.8788; I 0.8544 0.3636 0.6212; I 0.4564 0.2582 0.3770; I 0.7418 0.5436 0.1230; I 0.5436 0.7418 0.6230; I 0.2582 0.4564 0.8770"}, "phonons": {"atoms_in_the_supercell": 48, "highest_in_cm⁻¹_with_no_LO–TO_splitting": 179, "zero_point_energy_in_eV_an_atom": 0.018, "entropy_at_298_K_in_J/K_a_mole_of_formula_units": 193.7}}, "Kohn–Sham_gap_in_eV_on_the_k-mesh,_which_can_miss_the_band_edges_or_a_crossing": {"rev-vdW-DF2": 0.32, "r²SCAN+rVV10": 0.48, "optB88-vdW": 0.34, "RPBE": 0.37}, "run_times": ["rev-vdW-DF2 relaxation of a crystal (16 atoms): 14 s on 16 vCPUs (AMD EPYC).", "rev-vdW-DF2 single point, with a search for lower electronic states (16 atoms): 21 s on 16 vCPUs (AMD EPYC).", "r²SCAN+rVV10 single point, with a search for lower electronic states (16 atoms): 48 s on 16 vCPUs (AMD EPYC).", "optB88-vdW single point, with a search for lower electronic states (16 atoms): 29 s on 16 vCPUs (AMD EPYC).", "RPBE single point, with a search for lower electronic states (16 atoms): 17 s on 16 vCPUs (AMD EPYC).", "rev-vdW-DF2 forces for phonopy's finite displacements, in the DFT code (48 atoms): 190 s on 16 vCPUs (AMD EPYC)."]}